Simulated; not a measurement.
{"material": "Pm-3m Ni₃Si(110) on Pnma LaInO₃(001)", "family": "metals on semiconductors and insulators", "design": {"substrate": "LaInO3", "film": "Ni3Si", "fit": 1}, "method": "One abrupt interface between two stoichiometric slabs in vacuum, at 0 K, with the film strained to the substrate. Indices are on the axes of each space group's standard setting. Each crystal was relaxed beforehand in r²SCAN+rVV10 in VASP. The learned potential PET-MAD ranked its faces and endings, and with D3 chose the arrangement, and but for magnetic metals and some other magnets set the film's thinning and inner displacements and each slab's far face, which DFT holds as they are. r²SCAN+rVV10 in our DFT code (PAW, 480 eV, dipole correction) relaxed up to 6 Å on each side of the interface, and the same atoms of each slab alone, for up to three pairs of endings. The values are those of the pair with the highest work of separation less the cost of its two cuts, which is the potential's less what the bare slabs gain in DFT. Band edges are those of the unstrained bulk crystals in HSE06, plus any spin–orbit shift from r²SCAN in VASP, lined up by the atoms' potentials in each slab's middle, and followed to the interface along any field there.", "check_against_measurements": {"summary": "The barriers were compared with published measurements on 249 pairs, whatever face was measured and with a pair's two barriers related by its measured gap, and were 0.45 eV off for electrons and 0.53 for holes (root mean square), with the largest misses on wide gaps. Their differences between two substrates under one metal beat predicting none, though for electrons only narrowly without the gaps of over 5 eV, but those between two metals on one substrate didn't: they were 0.44 eV off against 0.38, though 70% of those measured at 0.2 eV or more had the right sign. The works were compared with those of 62 pairs, mostly from liquid drops on ceramics or glass and then raised by 28% (the median by which the solid metals' calculated surface energies exceed their liquids' measured surface tensions), and were 0.76 J/m² too high on average, most of all on nitrides, SiC and diamond, and their differences were worse than predicting none (1.04 against 0.54 J/m²). The dipole is unchecked. Where two metals' barriers were calculated to differ by 0.65 eV or more, the measured difference was typically a third of that, so a ranking of metals is the calculation's, and may not hold in real contacts. The 25 electron barriers that were calculated at 0.6 eV or less, with 1.5 eV or more for holes, were 0.5 eV too low on average. About a fifth of the library was added after this comparison: most of its magnets, ordered alloys and semimetals, every crystal of over 24 atoms, and those with Pr, Nd or a noble gas. Eleven electron barriers with those metals, seven of them Cr's, were then 0.77 eV off, or 0.43 without Cr on BN, which was 2.2 eV too low. Three more were stopped unfinished.", "properties": {"electron barrier": {"bar": "missed, with an error in a change of substrate of 0.63 eV, against a bar of 0.40 and 1.31 for predicting no change", "least_change_taken_as_resolved": "0.65 eV"}, "hole barrier": {"bar": "missed, with an error in a change of substrate of 0.80 eV, against a bar of 0.40 and 1.71 for predicting no change", "least_change_taken_as_resolved": "0.8 eV"}}, "failed": {"a barrier's change between two metals on one substrate": "an error of 0.44 eV, against a bar of 0.40 and 0.38 for predicting no change", "work of separation": "an error in a change of 1.04 J/m², against a bar of 0.45 and 0.54 for predicting no change"}}, "known_limit": "Against measurements of liquid metals on crystals with a gap, this method's works of separation did worse than predicting no change. They are those of ideal, clean faces, and can be many times the measured ones, above all on diamond, SiC and nitrides.", "warnings": ["Nothing tests how far the two crystals would react in time, or whether this interface could be grown. Other faces, endings or oxygen contents can give very different values."], "substrate": {"formula": "LaInO3", "space_group": "Pnma", "lattice_lengths_A": [5.941, 8.227, 5.723], "face": "(001)", "cells_in_the_ending": 1, "outer_planes_before_relaxing": "O₂, O at 0.5 Å, La₂In₂ at 1.1 Å, O at 1.8 Å", "on_the_relaxed_bare_face": "each element's outermost atom lies at a depth of 0.0 Å for O, 0.8 Å for La and 0.9 Å for In", "hse06_gap_eV": 4.35, "r2scan_rvv10_gap_without_spin_orbit_coupling_eV": 3.51, "spin_orbit_coupling_included": true, "bare_ionisation_energy_eV": 6.54, "bare_electron_affinity_eV": 2.19}, "film": {"formula": "Ni3Si", "space_group": "Pm-3m", "lattice_lengths_A": [3.458, 3.458, 3.458], "face": "(110)", "cells_in_the_ending": 1, "outer_planes_before_relaxing": "Ni₂, NiSi at 1.2 Å, Ni₂ at 2.4 Å", "on_the_relaxed_bare_face": "each element's outermost atom lies at a depth of 0.0 Å for Ni and 1.1 Å for Si", "note": "The lattice lengths are the unstrained crystal's, and the bare levels the strained film's.", "bare_work_function_eV": 4.62}, "fit": "3 cells of Ni₃Si(110) on 1 of LaInO₃(001), with [1-11] along [100], in 48.9 Å² and 130 atoms; the film is strained by −0.8% and −2.9% in the plane and +1.7% along its normal", "values": {"electron_barrier_eV": 1.66, "hole_barrier_eV": 2.69, "work_of_separation_J_per_m2": 2.43, "shortest_distance_across_A": 1.83, "interface_dipole_eV": 0.77}, "standard_errors": {"work_of_separation_J_per_m2": 0.15, "electron_barrier_eV": 0.18, "hole_barrier_eV": 0.18, "interface_dipole_eV": 0.19, "shortest_distance_across_A": 0.07}, "definitions": {"electron_barrier_eV": "The substrate's conduction edge less the Fermi level.", "hole_barrier_eV": "The Fermi level less the substrate's valence edge.", "work_of_separation_J_per_m2": "The energy to part the interface into two relaxed slabs, with the film still strained.", "shortest_distance_across_A": "The shortest distance between an atom of the substrate and one of the film.", "interface_dipole_eV": "How far joining raises the film's levels against the substrate's, from where a common vacuum level puts them.", "standard_errors": "Rough allowances for tied endings, a field in a slab, charge in r²SCAN's bands or a semimetal's gap on the k-mesh. They aren't statistical, and leave out the method's own error."}, "search": ["the learned potential PET-MAD, with D3's dispersion, relaxed 32 placings of 3 pairs of endings, and has a work of separation of 2.40 J/m² for this one", "LaInO₃ ends, before relaxing and in one cell of its face, in O₂, O at 0.5 Å, La₂In₂ at 1.1 Å, O at 1.8 Å", "Ni₃Si ends, before relaxing and in one cell of its face, in Ni₂, NiSi at 1.2 Å, Ni₂ at 2.4 Å"], "other_endings": ["in the same DFT with Ni₃Si ending in NiSi, Ni₂ at 1.2 Å, NiSi at 2.4 Å, which ranks 0.30 J/m² behind: electron barrier 1.30 eV, hole barrier 3.05 eV, dipole +1.15 eV and work of separation 2.13 J/m², with a bare work function of 4.64 eV for Ni₃Si and Si–O nearest across (its joined cell's furthest atom, of O, moved 1.58 Å; less sure, for a rearranged joined cell)", "in the same DFT with Ni₃Si ending in Ni, NiSi at 1.2 Å, Ni₂ at 2.4 Å (the cut goes through a plane of Ni₂, and leaves it partly filled, with Ni), which ranks 0.60 J/m² behind: electron barrier 1.77 eV, hole barrier 2.58 eV, dipole +0.02 eV and work of separation 2.10 J/m², with a bare work function of 3.98 eV for Ni₃Si and Ni–O nearest across (its joined cell's furthest atom, of O, moved 0.68 Å)", "another pair of endings ties with the first, in this ranking or in the potential's alone, so its values could have come first"], "bonding": "shortest distance across 1.83 Å (Ni–O, the film's atom first); contacts within 1.17 times their covalent radii and 0.7 Å of both atoms' shortest: Ni–O 10.2 per nm² at 1.83–1.97 Å, Ni–In 4.1 per nm² at 2.94–3.04 Å, Ni–La 2.0 per nm² at 3.40 Å", "structure": {"cell_A": [[5.941, 0.0, 0.0], [0.0, 8.227, 0.0], [0.0, 0.0, 44.8]], "symbols": "O O O La In In La O O O O O O La In In La O O O O O O La In In La O O O O O O La In In La O O O O O O La In In La O O O O O O La In In La O O O O O O La In In La O O O Ni Si Ni Ni Ni Si Ni Ni Ni Si Ni Ni Ni Si Ni Ni Ni Si Ni Ni Ni Si Ni Ni Ni Si Ni Ni Ni Si Ni Ni Ni Si Ni Ni Ni Si Ni Ni Ni Si Ni Ni Ni Si Ni Ni Ni Si Ni Ni Ni Si Ni Ni Ni Si Ni Ni", "substrate_atoms": 70, "positions_from_the_learned_potential_A": [[2.0, 3.94, 6.69], [2.0, 0.19, 6.7], [0.22, 6.17, 7.15], [3.08, 2.07, 7.48], [0.11, 8.22, 7.6], [0.11, 4.13, 7.6], [2.64, 6.18, 7.45], [5.57, 2.06, 7.87], [4.17, 4.57, 8.61], [4.18, 7.76, 8.62], [1.1, 4.47, 9.46], [1.11, 7.86, 9.46], [2.68, 2.06, 9.75], [5.61, 6.17, 10.27], [2.99, 8.22, 10.39], [2.99, 4.12, 10.4], [0.33, 2.06, 10.51], [3.25, 6.17, 11.04], [4.74, 3.59, 11.54], [4.74, 0.53, 11.54], [1.79, 3.62, 12.14], [1.79, 0.5, 12.14], [0.27, 6.17, 12.61], [3.29, 2.06, 13.17], [0.0, 0.0, 13.26], [0.0, 4.11, 13.26], [2.65, 6.17, 13.35], [5.67, 2.06, 13.92], [4.15, 4.61, 14.38], [4.15, 7.73, 14.38], [1.18, 4.61, 15.01], [1.18, 7.73, 15.01], [2.7, 2.06, 15.47], [5.62, 6.17, 16.04], [2.97, 0.0, 16.13], [2.97, 4.11, 16.13], [0.32, 2.06, 16.22], [3.24, 6.17, 16.78], [4.76, 3.62, 17.25], [4.76, 0.5, 17.25], [1.79, 3.62, 17.87], [1.79, 0.5, 17.87], [0.27, 6.17, 18.33], [3.29, 2.06, 18.9], [0.0, 0.0, 18.99], [0.0, 4.11, 18.99], [2.65, 6.17, 19.08], [5.67, 2.06, 19.64], [4.15, 4.61, 20.11], [4.15, 7.73, 20.11], [1.18, 4.62, 20.7], [1.19, 7.7, 20.69], [2.69, 2.06, 21.23], [5.62, 6.16, 21.74], [2.94, 0.02, 21.82], [2.95, 4.1, 21.82], [0.26, 2.08, 22.04], [3.2, 6.17, 22.38], [4.72, 3.68, 23.02], [4.7, 0.46, 23.02], [1.67, 3.67, 23.52], [1.67, 0.44, 23.53], [0.21, 6.19, 24.05], [3.24, 2.09, 24.49], [5.91, 8.17, 24.83], [0.04, 4.2, 24.94], [2.66, 6.19, 24.61], [5.72, 2.05, 25.19], [3.66, 4.24, 25.58], [3.59, 8.12, 25.6], [2.47, 6.66, 38.11], [4.45, 5.29, 37.98], [0.48, 5.97, 36.92], [4.45, 7.35, 36.92], [4.45, 5.29, 35.62], [2.47, 6.66, 35.66], [4.45, 7.35, 34.41], [0.49, 5.97, 34.41], [2.47, 6.66, 33.18], [4.45, 5.29, 33.18], [0.48, 5.98, 31.96], [4.44, 7.35, 31.95], [4.45, 5.3, 30.71], [2.48, 6.64, 30.7], [4.47, 7.36, 29.48], [0.53, 6.01, 29.5], [2.5, 6.57, 28.21], [4.47, 5.36, 28.28], [0.45, 6.01, 27.04], [4.49, 7.43, 27.07], [4.45, 1.18, 38.11], [0.49, 8.03, 37.98], [2.46, 0.49, 36.92], [0.49, 1.86, 36.92], [0.49, 8.03, 35.62], [4.45, 1.17, 35.66], [0.49, 1.86, 34.41], [2.47, 0.49, 34.41], [4.45, 1.17, 33.18], [0.49, 8.03, 33.18], [2.46, 0.49, 31.95], [0.48, 1.87, 31.93], [0.48, 8.04, 30.73], [4.44, 1.18, 30.72], [0.5, 1.85, 29.44], [2.43, 0.43, 29.47], [4.39, 1.24, 28.32], [0.49, 8.07, 28.18], [2.41, 0.42, 27.02], [0.41, 1.91, 26.99], [0.49, 3.92, 38.11], [2.47, 2.55, 37.98], [4.44, 3.23, 36.92], [2.47, 4.6, 36.92], [2.47, 2.55, 35.62], [0.49, 3.92, 35.66], [2.47, 4.6, 34.41], [4.45, 3.23, 34.41], [0.49, 3.92, 33.18], [2.47, 2.55, 33.18], [4.44, 3.24, 31.96], [2.46, 4.6, 31.93], [2.47, 2.52, 30.7], [0.5, 3.92, 30.7], [2.49, 4.55, 29.44], [4.47, 3.24, 29.54], [0.45, 3.96, 28.28], [2.41, 2.48, 28.18], [4.34, 3.4, 27.17], [2.25, 4.42, 26.89]], "relaxed_positions_A": [[2.0, 3.94, 6.69], [2.0, 0.19, 6.7], [0.22, 6.17, 7.15], [3.08, 2.07, 7.48], [0.11, 8.22, 7.6], [0.11, 4.13, 7.6], [2.64, 6.18, 7.45], [5.57, 2.06, 7.87], [4.17, 4.57, 8.61], [4.18, 7.76, 8.62], [1.1, 4.47, 9.46], [1.11, 7.86, 9.46], [2.68, 2.06, 9.75], [5.61, 6.17, 10.27], [2.99, 8.22, 10.39], [2.99, 4.12, 10.4], [0.33, 2.06, 10.51], [3.25, 6.17, 11.04], [4.74, 3.59, 11.54], [4.74, 0.53, 11.54], [1.79, 3.62, 12.14], [1.79, 0.5, 12.14], [0.27, 6.17, 12.61], [3.29, 2.06, 13.17], [0.0, 0.0, 13.26], [0.0, 4.11, 13.26], [2.65, 6.17, 13.35], [5.67, 2.06, 13.92], [4.15, 4.61, 14.38], [4.15, 7.73, 14.38], [1.18, 4.61, 15.01], [1.18, 7.73, 15.01], [2.7, 2.06, 15.47], [5.62, 6.17, 16.04], [2.97, 0.0, 16.13], [2.97, 4.11, 16.13], [0.32, 2.06, 16.22], [3.24, 6.17, 16.78], [4.76, 3.62, 17.25], [4.76, 0.5, 17.25], [1.79, 3.62, 17.87], [1.79, 0.5, 17.87], [0.27, 6.17, 18.33], [3.29, 2.06, 18.9], [0.0, 0.0, 18.99], [0.0, 4.11, 18.99], [2.65, 6.17, 19.08], [5.67, 2.06, 19.64], [4.15, 4.61, 20.11], [4.15, 7.73, 20.11], [1.18, 4.61, 20.7], [1.18, 7.71, 20.7], [2.71, 2.05, 21.24], [5.63, 6.15, 21.73], [2.95, 0.01, 21.82], [2.96, 4.09, 21.82], [0.26, 2.06, 22.02], [3.21, 6.16, 22.38], [4.73, 3.66, 23.04], [4.7, 0.43, 23.06], [1.67, 3.64, 23.5], [1.67, 0.43, 23.53], [0.23, 6.15, 24.06], [3.25, 2.1, 24.49], [5.93, 8.15, 24.85], [0.06, 4.17, 24.95], [2.71, 6.21, 24.6], [5.72, 2.01, 25.24], [3.62, 4.24, 25.62], [3.47, 8.17, 25.67], [2.41, 6.74, 38.2], [4.39, 5.37, 38.07], [0.43, 6.05, 37.02], [4.39, 7.42, 37.02], [4.39, 5.36, 35.72], [2.41, 6.74, 35.76], [4.39, 7.42, 34.51], [0.43, 6.05, 34.51], [2.41, 6.73, 33.27], [4.39, 5.36, 33.27], [0.42, 6.05, 32.05], [4.38, 7.42, 32.03], [4.39, 5.38, 30.78], [2.42, 6.72, 30.78], [4.42, 7.45, 29.55], [0.49, 6.1, 29.59], [2.48, 6.61, 28.28], [4.44, 5.45, 28.35], [0.4, 6.14, 27.09], [4.42, 7.52, 27.11], [4.39, 1.25, 38.2], [0.43, 8.11, 38.07], [2.41, 0.57, 37.02], [0.43, 1.94, 37.02], [0.43, 8.11, 35.72], [4.39, 1.25, 35.76], [0.43, 1.94, 34.51], [2.41, 0.56, 34.51], [4.39, 1.25, 33.27], [0.43, 8.11, 33.27], [2.41, 0.56, 32.03], [0.42, 1.96, 32.02], [0.42, 8.13, 30.83], [4.38, 1.25, 30.8], [0.44, 1.93, 29.51], [2.36, 0.5, 29.53], [4.32, 1.32, 28.38], [0.41, 8.14, 28.28], [2.29, 0.45, 27.07], [0.34, 2.03, 27.07], [0.43, 3.99, 38.2], [2.41, 2.62, 38.07], [4.39, 3.31, 37.02], [2.41, 4.68, 37.02], [2.41, 2.62, 35.72], [0.43, 3.99, 35.76], [2.41, 4.68, 34.51], [4.39, 3.3, 34.51], [0.43, 3.99, 33.27], [2.41, 2.62, 33.27], [4.38, 3.32, 32.05], [2.4, 4.68, 32.01], [2.41, 2.59, 30.78], [0.44, 4.01, 30.78], [2.43, 4.61, 29.5], [4.41, 3.32, 29.62], [0.38, 4.06, 28.35], [2.34, 2.54, 28.26], [4.26, 3.5, 27.25], [2.13, 4.42, 26.89]], "largest_force_eV_per_A": 0.055}, "run_times": ["structure search with the learned potential PET-MAD and D3 (130 atoms): 361 s on 16 vCPUs (AMD EPYC).", "r²SCAN+rVV10 potentials and edges of a bulk crystal in our DFT code (20 atoms): 13 s on 16 vCPUs (AMD EPYC).", "HSE06 band edges of a bulk crystal in our DFT code (20 atoms): 16 s on 60 vCPUs (AMD EPYC).", "r²SCAN+rVV10 relaxation of a slab in our DFT code, 7 runs (60 to 130 atoms): 55 to 1,071 s each on 16 vCPUs (AMD EPYC, Intel Xeon).", "r²SCAN+rVV10 single point of a slab in our DFT code, 7 runs (60 to 130 atoms): 50 to 451 s each on 16 vCPUs (AMD EPYC, Intel Xeon)."]}